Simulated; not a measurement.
{"formula": "Ba3Zr2S6", "space_group": "R-3c", "property": "Bader charges", "method": {"name": "r²SCAN+rVV10, with Bader's analysis of the density", "program": "our DFT code", "known_error": "In our tests on over 100 crystals, our DFT code's and VASP's mean charges of an element differed by 0.01 e in the median, and by about 0.3 e at most, in perchlorates, where our DFT code's match a calculation with all the electrons."}, "notes": ["A Bader charge is not an oxidation state: in a salt it's usually smaller, and in an alloy it also counts how the atoms share the space.", "Our own script averages the atoms' charges, and gives any maximum of the density on a bond between two like atoms of a non-metal or metalloid to those atoms.", "Electrons between the atoms, as in an electride, count as an atom's unless the density has a maximum there."], "values": {"mean_charges_e": {"Ba": 1.45, "Zr": 1.92, "S": -1.36}, "mean_basin_volumes_Å3": {"Ba": 26.2, "Zr": 14.0, "S": 28.8}}, "structure": {"cell": {"a": 12.122, "c": 13.185}, "sites": [["Ba", "18e", 0.3803, 0, 0.25], ["Zr", "6a", 0, 0, 0.25], ["Zr", "6b", 0, 0, 0], ["S", "36f", 0.0261, 0.1788, 0.3794]], "relaxed_in": "r²SCAN+rVV10", "starting_structure": "a guess, made by putting other elements into another crystal's structure, and relaxing or resizing it with learned potentials"}, "ground_state": {"method": "r²SCAN+rVV10", "program": "our DFT code", "energy_above_hull_meV_per_atom": 0, "magnetic_order": "none"}, "run_times": {"this_property": ["Our DFT code, r²SCAN+rVV10 single point with Bader charges (22 atoms, 160 k-points): 22 s on 16 vCPUs (AMD EPYC)."]}}